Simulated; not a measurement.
{"series": "Au clusters on θ-TaN(0001), with a full layer of NH in the places of the next N", "what_changes": "the number of atoms", "about": "These values are gathered from the members' own records, and the series may have further members that aren't given here. A pair of members is compared in the methods that have both. The methods disagree on it if two put it in opposite orders, each by more than any stated margin, and it's otherwise too close to tell if one is within that margin. Signs are counted likewise. A percentage is null where the mean size is within the margin. Agreement between methods doesn't show that they're right.", "quantities": [{"quantity": "heaped less flat, for the whole cluster (positive if flat is lower), in eV", "methods_and_checks": ["Slab DFT in our DFT code, on the lowest flat and heaped clusters that a search with learned potentials and DFT found. Each semilocal method relaxed those, and any hybrid's or VASP's values are single points. A positive binding is a gain. One that breaks or much stretches a bond of the slab counts as reacted, and is used only where no other was found, or where most clusters react. A cluster is heaped if an atom sits on top of others, or stands over 1.2 Å above one and clearly further from the slab, so an upright one counts. Any other is called flat, and can be tilted, puckered or even three-dimensional. Either may be a saddle. This method missed our own marks against measurements. In r²SCAN+rVV10, dimers' binding on metals had a median error of 47% (0.09 eV; always guessing the measured median gives 34%), too strong in 6 of 14, with the right sign in 10 of 11 changes over 0.1 eV. Lone atoms' binding, nearly all on metals, had a median error of 26% (0.53 eV; always guessing the measured median gives 15%), too strong in 21 of 26, with the right sign in 48 of 62 changes over 0.1 eV. Whether the flat cluster of six is the lower gave the observed wetting in 50 of 59 pairs, and wrongly said 'wets' in 9 and 'does not wet' in 0, while guessing that metals alone are wetted gets 50. No nitride, silica or passivated face was among these. The search can miss a form's lowest cluster, and the slab, its mesh or a sheet's cell can be too small. A search of twice the effort from another seed, on 25 random pairs whose surface mostly stays intact, ended over 0.1 eV lower for 8 of 129 structures and as much higher for 1 (by at most 1.2 eV, or 11% of that one's binding against free atoms). It found 6 forms that the first hadn't, and missed 3. With a denser mesh (and a metal one layer thicker) or a wider sheet, the binding per atom of 12 clusters of four against free atoms moved by at most 0.09 eV (2%). Heaped less flat moved by at most 0.11 eV (10% of its mean size), but for one case whose new search missed the lowest heap, by 2.0 eV."], "members": [{"member": "2 atoms", "note": "In r²SCAN+rVV10 its lone adatom is another, from a wider search. Its own record lists doubts.", "PBEsol": -0.38, "r²SCAN+rVV10": -0.36, "RPBE": -0.1}, {"member": "3 atoms", "note": "In r²SCAN+rVV10 its lone adatom is another, from a wider search. Its own record lists doubts.", "PBEsol": 0.4, "RPBE": 0.8}, {"member": "4 atoms", "note": "In r²SCAN+rVV10 its lone adatom is another, from a wider search. Its own record lists doubts.", "PBEsol": -0.52, "r²SCAN+rVV10": -0.49, "RPBE": -0.18}, {"member": "5 atoms", "note": "In r²SCAN+rVV10 its lone adatom is another, from a wider search. Its own record lists doubts.", "PBEsol": 0.32, "RPBE": 0.5}, {"member": "6 atoms", "note": "In r²SCAN+rVV10 its lone adatom is another, from a wider search. Its own record lists doubts.", "RPBE": 0.16}]}, {"quantity": "binding of the last atom, against a lone adatom, in eV", "methods_and_checks": ["Slab DFT in our DFT code, on the lowest flat and heaped clusters that a search with learned potentials and DFT found. Each semilocal method relaxed those, and any hybrid's or VASP's values are single points. A positive binding is a gain. One that breaks or much stretches a bond of the slab counts as reacted, and is used only where no other was found, or where most clusters react. A cluster is heaped if an atom sits on top of others, or stands over 1.2 Å above one and clearly further from the slab, so an upright one counts. Any other is called flat, and can be tilted, puckered or even three-dimensional. Either may be a saddle. This method missed our own marks against measurements. In r²SCAN+rVV10, dimers' binding on metals had a median error of 47% (0.09 eV; always guessing the measured median gives 34%), too strong in 6 of 14, with the right sign in 10 of 11 changes over 0.1 eV. Lone atoms' binding, nearly all on metals, had a median error of 26% (0.53 eV; always guessing the measured median gives 15%), too strong in 21 of 26, with the right sign in 48 of 62 changes over 0.1 eV. Whether the flat cluster of six is the lower gave the observed wetting in 50 of 59 pairs, and wrongly said 'wets' in 9 and 'does not wet' in 0, while guessing that metals alone are wetted gets 50. No nitride, silica or passivated face was among these. The search can miss a form's lowest cluster, and the slab, its mesh or a sheet's cell can be too small. A search of twice the effort from another seed, on 25 random pairs whose surface mostly stays intact, ended over 0.1 eV lower for 8 of 129 structures and as much higher for 1 (by at most 1.2 eV, or 11% of that one's binding against free atoms). It found 6 forms that the first hadn't, and missed 3. With a denser mesh (and a metal one layer thicker) or a wider sheet, the binding per atom of 12 clusters of four against free atoms moved by at most 0.09 eV (2%). Heaped less flat moved by at most 0.11 eV (10% of its mean size), but for one case whose new search missed the lowest heap, by 2.0 eV."], "members": [{"member": "2 atoms", "note": "In r²SCAN+rVV10 its lone adatom is another, from a wider search. Its own record lists doubts.", "PBEsol": 1.12, "r²SCAN+rVV10": 1.17, "RPBE": 0.94}, {"member": "3 atoms", "note": "In r²SCAN+rVV10 its lone adatom is another, from a wider search. Its own record lists doubts.", "PBEsol": 1.15, "r²SCAN+rVV10": 1.27, "RPBE": 1.21}, {"member": "4 atoms", "note": "In r²SCAN+rVV10 its lone adatom is another, from a wider search. Its own record lists doubts.", "PBEsol": 1.18, "RPBE": 0.83}, {"member": "5 atoms", "note": "In r²SCAN+rVV10 its lone adatom is another, from a wider search. Its own record lists doubts.", "PBEsol": 1.19, "r²SCAN+rVV10": 1.3, "RPBE": 1.09}, {"member": "6 atoms", "note": "In r²SCAN+rVV10 its lone adatom is another, from a wider search. Its own record lists doubts.", "PBEsol": 1.61, "r²SCAN+rVV10": 1.73, "RPBE": 1.63}]}, {"quantity": "energy per atom over the bulk metal, in eV", "methods_and_checks": ["Slab DFT in our DFT code, on the lowest flat and heaped clusters that a search with learned potentials and DFT found. Each semilocal method relaxed those, and any hybrid's or VASP's values are single points. A positive binding is a gain. One that breaks or much stretches a bond of the slab counts as reacted, and is used only where no other was found, or where most clusters react. A cluster is heaped if an atom sits on top of others, or stands over 1.2 Å above one and clearly further from the slab, so an upright one counts. Any other is called flat, and can be tilted, puckered or even three-dimensional. Either may be a saddle. This method missed our own marks against measurements. In r²SCAN+rVV10, dimers' binding on metals had a median error of 47% (0.09 eV; always guessing the measured median gives 34%), too strong in 6 of 14, with the right sign in 10 of 11 changes over 0.1 eV. Lone atoms' binding, nearly all on metals, had a median error of 26% (0.53 eV; always guessing the measured median gives 15%), too strong in 21 of 26, with the right sign in 48 of 62 changes over 0.1 eV. Whether the flat cluster of six is the lower gave the observed wetting in 50 of 59 pairs, and wrongly said 'wets' in 9 and 'does not wet' in 0, while guessing that metals alone are wetted gets 50. No nitride, silica or passivated face was among these. The search can miss a form's lowest cluster, and the slab, its mesh or a sheet's cell can be too small. A search of twice the effort from another seed, on 25 random pairs whose surface mostly stays intact, ended over 0.1 eV lower for 8 of 129 structures and as much higher for 1 (by at most 1.2 eV, or 11% of that one's binding against free atoms). It found 6 forms that the first hadn't, and missed 3. With a denser mesh (and a metal one layer thicker) or a wider sheet, the binding per atom of 12 clusters of four against free atoms moved by at most 0.09 eV (2%). Heaped less flat moved by at most 0.11 eV (10% of its mean size), but for one case whose new search missed the lowest heap, by 2.0 eV."], "members": [{"member": "2 atoms", "note": "In r²SCAN+rVV10 its lone adatom is another, from a wider search. Its own record lists doubts.", "PBEsol": 1.81, "r²SCAN+rVV10": 1.87, "RPBE": 1.22}, {"member": "3 atoms", "note": "In r²SCAN+rVV10 its lone adatom is another, from a wider search. Its own record lists doubts.", "PBEsol": 1.62, "r²SCAN+rVV10": 1.64, "RPBE": 0.97}, {"member": "4 atoms", "note": "In r²SCAN+rVV10 its lone adatom is another, from a wider search. Its own record lists doubts.", "PBEsol": 1.51, "r²SCAN+rVV10": 1.54, "RPBE": 0.94}, {"member": "5 atoms", "note": "In r²SCAN+rVV10 its lone adatom is another, from a wider search. Its own record lists doubts.", "PBEsol": 1.45, "r²SCAN+rVV10": 1.47, "RPBE": 0.87}, {"member": "6 atoms", "note": "In r²SCAN+rVV10 its lone adatom is another, from a wider search. Its own record lists doubts.", "PBEsol": 1.33, "r²SCAN+rVV10": 1.34, "RPBE": 0.74}], "agreement": {"margin": 0.04, "all methods": {"on_each_member's_sign": {"agree": 5, "disagree": 0}, "on_each_pair's_order": {"agree": 9, "disagree": 0, "too_close_to_tell": 1}}, "r²SCAN+rVV10 against PBEsol": {"on_each_member's_sign": {"agree": 5, "disagree": 0}, "on_each_pair's_order": {"agree": 10, "disagree": 0}, "mean_difference": 0.028, "mean_absolute_difference_as_percent_of_the_mean_size": 1.8, "mean_absolute_difference_in_changes_between_members_as_percent_of_their_mean_size": 9.7}, "RPBE against PBEsol": {"on_each_member's_sign": {"agree": 5, "disagree": 0}, "on_each_pair's_order": {"agree": 9, "disagree": 0, "too_close_to_tell": 1}, "mean_difference": -0.596, "mean_absolute_difference_as_percent_of_the_mean_size": 38.6, "mean_absolute_difference_in_changes_between_members_as_percent_of_their_mean_size": 15.0}}}]}